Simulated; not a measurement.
{"formula": "Mg2Zn2As3", "space_group": "C2/m", "property": "band gap", "method": {"name": "HSE06, without phonons or spin–orbit coupling, but for the values that name the coupling", "program": "dft", "known_error": "In our tests on 27 semiconductors to which it gave under 1 eV, HSE06 missed the measured gap by 0.2 eV on average."}, "notes": ["HSE06's band edges were sought on its k-mesh, at points where the ground state's bands lie at or near their edges, and where its own levels pointed to a narrower gap. So a place that symmetry doesn't fix is usually taken from those bands, and is only rough.", "Coordinates of k are in the reciprocal axes of the conventional cell."], "structure": {"cell": {"a": 15.136, "b": 4.046, "c": 10.879, "beta": 124.88}, "sites": [["Mg", "4i", 0.1448, 0, 0.4865], ["Mg", "4i", 0.2359, 0, 0.8222], ["Zn", "4i", 0.0695, 0, 0.1474], ["Zn", "4i", 0.4372, 0, 0.1877], ["As", "4i", 0.1366, 0, 0.9828], ["As", "4i", 0.3572, 0, 0.6918], ["As", "4i", 0.4041, 0, 0.3871]], "relaxed_in": "r²SCAN", "starting_structure": "a guess, made by putting other elements into another crystal's structure, and relaxing or resizing it with learned potentials"}, "values": {"band_gap_eV": 0.55, "gap_type": "indirect", "valence_top_at": "near k = (0.01, 0, −0.22)", "conduction_bottom_at": "zone-boundary point k = (1, 0, −0.5)", "least_direct_gap_eV": 0.7, "least_direct_gap_at": "zone-boundary point k = (1, 0, −0.5)", "band_gap_with_spin_orbit_eV": 0.54}, "ground_state": {"method": "r²SCAN", "program": "dft", "energy_above_hull_meV_per_atom": 62, "band_gap_eV": 0.29, "magnetic_order": "none"}, "notes_on_the_results": {"notes": ["The gap with spin–orbit coupling is HSE06's, less the 0.01 eV that the coupling takes from the gap in r²SCAN on this structure."]}, "run_times": {"this_property": ["HSE06 single point with band energies, 2 runs (14 atoms, 81 k-points): 40 s (bands at 9 k-points) and 40 s (bands at 5 k-points) on 16 vCPUs (AMD EPYC).", "r²SCAN+SOC single point with band energies (14 atoms, 81 k-points, with a search for the band edges over many further k-points): 21 s on 16 vCPUs (Intel Xeon).", "Together these used 27 vCPU-minutes.", "Of these, the runs added for a study of the band edges with spin–orbit coupling (methods run: r²SCAN+SOC) used 5.6 vCPU-minutes.", "A calculation may also rest on runs that weren't added for it."]}}